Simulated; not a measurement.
{"material": "I-43d Bi₄Si₃O₁₂(110) on P-3m1 TiS₂(0001)", "family": "junctions of semiconductors and insulators", "design": {"substrate": "TiS2", "film": "Bi4Si3O12", "fit": 1}, "method": "One abrupt interface between two stoichiometric slabs in vacuum, at 0 K, with the film strained to the substrate. Indices are on the axes of each space group's standard setting. Each crystal was relaxed beforehand in r²SCAN+rVV10 in VASP. The learned potential PET-MAD ranked its faces and endings, and with D3 chose the arrangement, and but for magnetic metals and some other magnets set the film's thinning and inner displacements and each slab's far face, which DFT holds as they are. r²SCAN+rVV10 in our DFT code (PAW, 480 eV, dipole correction) relaxed up to 6 Å on each side of the interface, and the same atoms of each slab alone, for up to three pairs of endings. The values are those of the pair with the highest work of separation less the cost of its two cuts, which is the potential's less what the bare slabs gain in DFT. Band edges are those of the unstrained bulk crystals in HSE06, plus any spin–orbit shift, lined up by the atoms' potentials in each slab's middle, and followed to the interface along any field there. The spin–orbit shifts of Bi₄Si₃O₁₂ are HSE06's own, on that build. They're how far the whole zone's edges move, against the mean potential, when the coupling is turned on.", "check_against_measurements": {"summary": "The valence offsets were compared with published measurements on 103 pairs, whatever face was measured, and the conduction offsets on 40, many of them derived from measured gaps. They were 0.91 and 0.93 eV off (root mean square). Half of the valence offsets were within 0.38 eV, but 19 missed by over 1 eV, and the worst by 3.9 eV. Sorted afterwards, those with a face that is said to be made neutral by a partly filled plane, or with a warning of a field, did no better than predicting no change, and those with a gap of over 6 eV were about 1.2 eV off. The work and the dipole are unchecked. About a fifth of the library was added after this comparison: most of its magnets, ordered alloys and semimetals, every crystal of over 24 atoms, and those with Pr, Nd or a noble gas.", "properties": {"valence offset": {"bar": "missed, with a mean error in a change of 0.92 eV, against a bar of 0.35 and 1.76 for predicting no change", "least_change_taken_as_resolved": "0.95 eV"}, "conduction offset": {"bar": "missed, with a mean error in a change of 0.70 eV, against a bar of 0.35 and 1.42 for predicting no change", "least_change_taken_as_resolved": "0.95 eV"}}}, "warnings": ["Only those faces of Bi₄Si₃O₁₂ that have small cells were tried, so it may have one of lower energy.", "Nothing tests how far the two crystals would react in time, or whether this interface could be grown. Other faces, endings or oxygen contents can give very different values."], "caution": "Some of these results are doubtful; see the notes after them.", "substrate": {"formula": "TiS2", "space_group": "P-3m1", "lattice_lengths_A": [3.412, 3.412, 5.724], "face": "(0001)", "cells_in_the_ending": 1, "outer_planes_before_relaxing": "S, Ti at 1.4 Å, S at 2.8 Å", "on_the_relaxed_bare_face": "each element's outermost atom lies at a depth of 0.0 Å for S and 1.4 Å for Ti", "hse06_gap_eV": 0.61, "r2scan_rvv10_gap_without_spin_orbit_coupling_eV": 0.12, "spin_orbit_coupling_included": false, "bare_ionisation_energy_eV": 6.28, "bare_electron_affinity_eV": 5.67}, "film": {"formula": "Bi4Si3O12", "space_group": "I-43d", "lattice_lengths_A": [10.239, 10.239, 10.239], "face": "(110)", "cells_in_the_ending": 1, "outer_planes_before_relaxing": "O, Bi at 0.6 Å, O at 1.1 Å, BiSiO₂ at 1.7 Å (the cut goes through a plane of Bi₂, and leaves it partly filled, with Bi)", "on_the_relaxed_bare_face": "each element's outermost atom lies at a depth of 0.0 Å for O, 0.7 Å for Bi and 1.3 Å for Si", "note": "The lattice lengths are the unstrained crystal's, and the bare levels the strained film's.", "hse06_gap_eV": 4.69, "r2scan_rvv10_gap_without_spin_orbit_coupling_eV": 4.54, "spin_orbit_coupling_included": true, "bare_ionisation_energy_eV": 7.2, "bare_electron_affinity_eV": 2.51}, "fit": "2 cells of Bi₄Si₃O₁₂(110) on 15 of TiS₂(0001), with [1-11] along [5-4-10], in 151.2 Å² and 370 atoms; the film is strained by +2.0% and +0.0% in the plane and −0.3% along its normal", "values": {"valence_offset_eV": -2.06, "conduction_offset_eV": 2.02, "work_of_separation_J_per_m2": 0.24, "shortest_distance_across_A": 1.63, "interface_dipole_eV": -1.14, "alignment": "straddling (type I), with the lower conduction edge in TiS₂ and the higher valence edge in TiS₂"}, "standard_errors": {}, "definitions": {"valence_offset_eV": "The film's valence edge less the substrate's.", "conduction_offset_eV": "The film's conduction edge less the substrate's.", "work_of_separation_J_per_m2": "The energy to part the interface into two relaxed slabs, with the film still strained.", "shortest_distance_across_A": "The shortest distance between an atom of the substrate and one of the film.", "interface_dipole_eV": "How far joining raises the film's levels against the substrate's, from where a common vacuum level puts them."}, "search": ["the learned potential PET-MAD, with D3's dispersion, relaxed 32 placings, and has a work of separation of 0.34 J/m² for this one", "TiS₂ ends, before relaxing and in one cell of its face, in S, Ti at 1.4 Å, S at 2.8 Å", "Bi₄Si₃O₁₂ ends, before relaxing and in one cell of its face, in O, Bi at 0.6 Å, O at 1.1 Å, BiSiO₂ at 1.7 Å (the cut goes through a plane of Bi₂, and leaves it partly filled, with Bi)"], "other_endings": [], "bonding": "shortest distance across 1.63 Å (O–S, the film's atom first); contacts within 1.17 times their covalent radii and 0.7 Å of both atoms' shortest: O–S 0.7 per nm² at 1.63 Å, Bi–S 0.7 per nm² at 2.94 Å", "structure": {"cell_A": [[-1.706, 8.865, 0.0], [-17.061, 0.0, 0.0], [0.0, 0.0, 53.76]], "symbols": "S Ti S S Ti S S Ti S S Ti S S Ti S S Ti S S Ti S S Ti S S Ti S S Ti S S Ti S S Ti S S Ti S S Ti S S Ti S S Ti S S Ti S S Ti S S Ti S S Ti S S Ti S S Ti S S Ti S S Ti S S Ti S S Ti S S Ti S S Ti S S Ti S S Ti S S Ti S S Ti S S Ti S S Ti S S Ti S S Ti S S Ti S S Ti S S Ti S S Ti S S Ti S S Ti S S Ti S S Ti S S Ti S S Ti S S Ti S S Ti S S Ti S S Ti S S Ti S S Ti S S Ti S S Ti S S Ti S S Ti S S Ti S S Ti S S Ti S S Ti S O Bi O Si O O Bi O O Si O O Bi O O Si O O Bi Bi O O Si O O Bi O O Si O O Bi O O Si O O Bi Bi O O Si O O Bi O O Si O O Bi O O Si O O Bi Bi O O Si O O Bi O O Si O O Bi O O Si O O Bi Bi O O Si O O Bi O O Si O O Bi O O Si O Bi O O Bi O Si O O Bi O O Si O O Bi O O Si O O Bi Bi O O Si O O Bi O O Si O O Bi O O Si O O Bi Bi O O Si O O Bi O O Si O O Bi O O Si O O Bi Bi O O Si O O Bi O O Si O O Bi O O Si O O Bi Bi O O Si O O Bi O O Si O O Bi O O Si O Bi O", "substrate_atoms": 180, "positions_from_the_learned_potential_A": [[-11.94, 0.98, 6.6], [-15.36, 8.85, 8.01], [-13.65, 1.97, 9.41], [-11.94, 0.98, 12.32], [-13.65, 0.0, 13.73], [-13.65, 1.97, 15.14], [-11.94, 0.98, 18.05], [-13.65, 0.0, 19.45], [-13.65, 1.97, 20.86], [-11.94, 0.97, 23.74], [-15.34, 8.86, 25.16], [-13.64, 1.97, 26.55], [-13.65, 3.93, 6.6], [-15.36, 2.94, 8.01], [-15.36, 4.92, 9.41], [-13.65, 3.94, 12.32], [-15.35, 2.96, 13.73], [-15.35, 4.93, 15.14], [-13.65, 3.94, 18.05], [-15.35, 2.96, 19.45], [-15.35, 4.93, 20.86], [-13.65, 3.9, 23.7], [-15.32, 2.93, 25.11], [-15.32, 4.89, 26.52], [-15.36, 6.89, 6.6], [-17.07, 5.9, 8.01], [-17.06, 7.88, 9.41], [-15.35, 6.9, 12.32], [-17.06, 5.91, 13.73], [-17.06, 7.88, 15.14], [-15.35, 6.9, 18.05], [-17.06, 5.91, 19.45], [-17.06, 7.88, 20.86], [-15.36, 6.9, 23.72], [-17.01, 5.94, 25.17], [-17.04, 7.88, 26.58], [-8.53, 0.98, 6.6], [-11.95, 8.85, 8.01], [-10.24, 1.97, 9.41], [-8.53, 0.98, 12.32], [-10.24, 0.0, 13.73], [-10.24, 1.97, 15.14], [-8.53, 0.98, 18.05], [-10.24, 0.0, 19.45], [-10.24, 1.97, 20.86], [-8.52, 0.98, 23.76], [-10.25, 0.02, 25.16], [-10.24, 1.97, 26.56], [-10.24, 3.93, 6.6], [-11.95, 2.94, 8.01], [-11.94, 4.92, 9.41], [-10.24, 3.94, 12.32], [-11.94, 2.96, 13.73], [-11.94, 4.93, 15.14], [-10.24, 3.94, 18.05], [-11.94, 2.96, 19.45], [-11.94, 4.93, 20.86], [-10.24, 3.95, 23.73], [-11.94, 2.93, 25.15], [-11.96, 4.91, 26.53], [-11.94, 6.89, 6.6], [-13.65, 5.9, 8.01], [-13.65, 7.88, 9.41], [-11.94, 6.9, 12.32], [-13.65, 5.91, 13.73], [-13.65, 7.88, 15.14], [-11.94, 6.9, 18.05], [-13.65, 5.91, 19.45], [-13.65, 7.88, 20.86], [-11.92, 6.9, 23.72], [-13.61, 5.89, 25.06], [-13.62, 7.83, 26.52], [-5.12, 0.98, 6.6], [-8.54, 8.85, 8.01], [-6.83, 1.97, 9.41], [-5.12, 0.98, 12.32], [-6.82, 0.0, 13.73], [-6.82, 1.97, 15.14], [-5.12, 0.98, 18.05], [-6.82, 0.0, 19.45], [-6.82, 1.97, 20.86], [-5.12, 0.94, 23.79], [-8.61, 8.83, 25.22], [-6.89, 1.99, 26.59], [-6.83, 3.93, 6.6], [-8.54, 2.94, 8.01], [-8.53, 4.92, 9.41], [-6.82, 3.94, 12.32], [-8.53, 2.96, 13.73], [-8.53, 4.93, 15.14], [-6.82, 3.94, 18.05], [-8.53, 2.96, 19.45], [-8.53, 4.93, 20.86], [-6.8, 3.97, 23.81], [-8.58, 2.98, 25.11], [-8.55, 4.91, 26.59], [-8.53, 6.89, 6.6], [-10.24, 5.9, 8.01], [-10.24, 7.88, 9.41], [-8.53, 6.9, 12.32], [-10.24, 5.91, 13.73], [-10.24, 7.88, 15.14], [-8.53, 6.9, 18.05], [-10.24, 5.91, 19.45], [-10.24, 7.88, 20.86], [-8.55, 6.92, 23.76], [-10.3, 5.9, 25.17], [-10.27, 7.87, 26.61], [-1.71, 0.98, 6.6], [-5.12, 8.85, 8.01], [-3.41, 1.97, 9.41], [-1.71, 0.98, 12.32], [-3.41, 0.0, 13.73], [-3.41, 1.97, 15.14], [-1.71, 0.98, 18.05], [-3.41, 0.0, 19.45], [-3.41, 1.97, 20.86], [-1.73, 1.0, 23.82], [-5.08, 8.81, 25.21], [-3.43, 1.99, 26.63], [-3.41, 3.93, 6.6], [-5.12, 2.94, 8.01], [-5.12, 4.92, 9.41], [-3.41, 3.94, 12.32], [-5.12, 2.96, 13.73], [-5.12, 4.93, 15.14], [-3.41, 3.94, 18.05], [-5.12, 2.96, 19.45], [-5.12, 4.93, 20.86], [-3.46, 3.98, 23.89], [-5.14, 2.79, 25.16], [-5.11, 4.95, 26.53], [-5.12, 6.89, 6.6], [-6.83, 5.9, 8.01], [-6.83, 7.88, 9.41], [-5.12, 6.9, 12.32], [-6.82, 5.91, 13.73], [-6.82, 7.88, 15.14], [-5.12, 6.9, 18.05], [-6.82, 5.91, 19.45], [-6.82, 7.88, 20.86], [-5.11, 6.88, 23.85], [-6.94, 5.96, 25.16], [-6.85, 7.86, 26.65], [-15.36, 0.98, 6.6], [-1.71, 8.85, 8.01], [-17.06, 1.97, 9.41], [-15.35, 0.98, 12.32], [0.0, 0.0, 13.73], [-17.06, 1.97, 15.14], [-15.35, 0.98, 18.05], [0.0, 0.0, 19.45], [-17.06, 1.97, 20.86], [-15.37, 0.96, 23.75], [-17.04, 0.07, 25.21], [-17.04, 2.0, 26.61], [-17.06, 3.93, 6.6], [-1.71, 2.94, 8.01], [-1.71, 4.92, 9.41], [-17.06, 3.94, 12.32], [-1.71, 2.96, 13.73], [-1.71, 4.93, 15.14], [-17.06, 3.94, 18.05], [-1.71, 2.96, 19.45], [-1.71, 4.93, 20.86], [-17.08, 3.94, 23.76], [-1.67, 3.03, 25.19], [-1.65, 4.95, 26.63], [-1.71, 6.89, 6.6], [-3.42, 5.9, 8.01], [-3.41, 7.88, 9.41], [-1.71, 6.9, 12.32], [-3.41, 5.91, 13.73], [-3.41, 7.88, 15.14], [-1.71, 6.9, 18.05], [-3.41, 5.91, 19.45], [-3.41, 7.88, 20.86], [-1.68, 6.93, 23.76], [-3.23, 6.01, 25.22], [-3.39, 7.91, 26.66], [-6.71, 1.0, 47.16], [-14.3, 6.69, 46.41], [-12.38, 5.91, 46.17], [-6.79, 0.05, 45.86], [-8.19, 7.33, 45.96], [-14.86, 5.14, 45.06], [-9.71, 2.23, 45.51], [-11.19, 3.7, 45.2], [-13.54, 1.12, 45.06], [-11.63, 5.23, 44.9], [-8.15, 0.31, 44.97], [-10.33, 6.14, 44.48], [-8.02, 5.91, 44.46], [-14.21, 7.64, 44.32], [-10.85, 0.78, 44.51], [-12.43, 0.42, 44.14], [-8.79, 3.07, 43.82], [-12.54, 5.22, 43.53], [-14.57, 5.8, 42.93], [-10.74, 8.12, 43.27], [-8.56, 7.42, 42.74], [-12.58, 0.92, 42.59], [-8.33, 2.68, 42.29], [-16.19, 7.63, 42.08], [-8.36, 1.06, 42.07], [-11.79, 3.36, 42.03], [-13.93, 3.73, 41.76], [-13.44, 6.99, 41.49], [-7.61, 7.38, 41.36], [-9.34, 3.39, 41.23], [-7.32, 5.84, 40.96], [-13.3, 0.02, 40.77], [-11.08, 7.67, 40.72], [-11.58, 5.08, 40.68], [-12.25, 6.56, 40.48], [-12.04, 2.19, 40.18], [-8.26, 8.17, 40.09], [-8.39, 0.39, 39.58], [-9.24, 4.82, 39.58], [-7.4, 3.74, 39.08], [-12.89, 6.63, 38.98], [-11.4, 2.13, 38.68], [-10.73, 0.65, 38.48], [-10.22, 3.24, 38.45], [-14.16, 4.45, 38.4], [-6.47, 1.41, 38.21], [-10.2, 7.82, 37.94], [-6.77, 2.97, 37.79], [-12.59, 2.48, 37.62], [-14.8, 8.19, 37.35], [-12.66, 7.78, 37.15], [-9.23, 5.5, 37.1], [-15.3, 3.14, 37.09], [-9.17, 7.12, 36.88], [-13.46, 5.38, 36.56], [-7.77, 2.97, 36.5], [-9.76, 3.7, 35.97], [-13.6, 1.48, 35.98], [-11.61, 0.75, 35.45], [-9.62, 7.6, 35.39], [-13.01, 4.9, 35.06], [-11.46, 5.36, 34.86], [-13.06, 3.28, 34.85], [-7.12, 1.13, 34.79], [-9.25, 1.55, 34.59], [-8.78, 4.66, 34.26], [-10.59, 0.76, 34.16], [-14.09, 5.51, 34.03], [-11.97, 8.07, 33.8], [-10.3, 6.63, 33.53], [-14.12, 1.05, 33.54], [-6.92, 2.83, 33.42], [-7.57, 4.32, 33.21], [-8.97, 8.79, 33.02], [-11.21, 1.47, 32.79], [-13.22, 2.78, 32.39], [-13.9, 7.19, 32.62], [-12.15, 6.01, 32.02], [-8.18, 4.45, 31.69], [-6.9, 0.07, 31.44], [-7.87, 7.51, 31.03], [-15.07, 5.7, 31.28], [-9.83, 2.04, 31.0], [-11.46, 3.68, 31.1], [-13.39, 1.32, 30.85], [-11.67, 5.25, 30.64], [-8.17, 0.5, 30.58], [-10.25, 5.88, 30.18], [-8.19, 5.71, 29.98], [-13.59, 7.88, 30.48], [-11.08, 1.27, 29.53], [-12.44, 0.45, 29.85], [-12.78, 5.34, 29.48], [-14.57, 6.4, 29.2], [-15.2, 8.74, 28.78], [-16.1, 5.43, 47.16], [-4.92, 2.26, 46.41], [-3.0, 1.48, 46.17], [-16.17, 4.48, 45.86], [-15.86, 2.89, 45.96], [-5.48, 0.71, 45.06], [-2.04, 6.66, 45.51], [-3.51, 8.13, 45.2], [-5.86, 5.55, 45.06], [-2.25, 0.79, 44.9], [-17.53, 4.75, 44.97], [-0.94, 1.7, 44.48], [-15.7, 1.48, 44.46], [-4.83, 3.21, 44.32], [-3.17, 5.21, 44.51], [-4.76, 4.86, 44.14], [-18.18, 7.5, 43.82], [-3.16, 0.79, 43.53], [-5.18, 1.37, 42.93], [-1.35, 3.69, 43.27], [-16.24, 2.99, 42.74], [-4.9, 5.35, 42.59], [-17.71, 7.11, 42.29], [-6.8, 3.2, 42.08], [-17.74, 5.5, 42.07], [-4.11, 7.79, 42.03], [-6.25, 8.17, 41.76], [-4.05, 2.56, 41.49], [-15.29, 2.95, 41.36], [-1.67, 7.82, 41.23], [-15.0, 1.41, 40.96], [-5.62, 4.45, 40.77], [-1.7, 3.24, 40.72], [-2.2, 0.65, 40.68], [-2.86, 2.13, 40.48], [-4.36, 6.63, 40.18], [-15.93, 3.74, 40.09], [-17.78, 4.82, 39.58], [-16.92, 0.39, 39.58], [-16.78, 8.17, 39.08], [-3.5, 2.19, 38.98], [-3.72, 6.56, 38.68], [-3.06, 5.08, 38.48], [-2.55, 7.67, 38.45], [-4.77, 0.02, 38.4], [-15.85, 5.84, 38.21], [-0.82, 3.39, 37.94], [-16.15, 7.4, 37.79], [-4.91, 6.91, 37.62], [-5.41, 3.76, 37.35], [-3.28, 3.35, 37.15], [-16.91, 1.07, 37.1], [-7.62, 7.57, 37.09], [-16.85, 2.69, 36.88], [-4.08, 0.95, 36.56], [-17.15, 7.4, 36.5], [-2.09, 8.13, 35.97], [-5.92, 5.92, 35.98], [-3.93, 5.18, 35.45], [-17.3, 3.17, 35.39], [-3.63, 0.47, 35.06], [-2.07, 0.92, 34.86], [-5.39, 7.71, 34.85], [-16.5, 5.56, 34.79], [-1.58, 5.98, 34.59], [-16.53, 0.24, 34.21], [-2.91, 5.15, 34.19], [-4.66, 1.18, 34.02], [-2.64, 3.58, 33.81], [-0.91, 2.2, 33.54], [-6.36, 5.39, 33.48], [-16.34, 7.31, 33.51], [-16.96, 8.79, 33.22], [-16.79, 4.44, 32.97], [-3.54, 5.81, 32.8], [-5.42, 7.02, 32.31], [-4.51, 2.67, 32.48], [-2.72, 1.57, 31.92], [-17.49, 8.83, 31.66], [-16.24, 4.54, 31.44], [-15.47, 3.09, 31.16], [-5.65, 1.15, 31.19], [-1.92, 6.4, 31.19], [-3.55, 8.04, 31.29], [-5.62, 5.63, 30.63], [-2.1, 0.68, 30.68], [-17.44, 4.92, 30.45], [-0.74, 1.35, 30.17], [-15.67, 1.28, 29.98], [-4.47, 3.33, 29.92], [-3.11, 5.61, 29.67], [-4.56, 4.93, 29.61], [-3.22, 0.52, 29.52], [-4.98, 1.44, 29.07], [-5.36, 5.12, 28.15]], "relaxed_positions_A": [[-11.94, 0.98, 6.6], [-15.36, 8.85, 8.01], [-13.65, 1.97, 9.41], [-11.94, 0.98, 12.32], [-13.65, 0.0, 13.73], [-13.65, 1.97, 15.14], [-11.94, 0.98, 18.05], [-13.65, 0.0, 19.45], [-13.65, 1.97, 20.86], [-11.94, 0.96, 23.73], [-15.35, 8.85, 25.15], [-13.64, 1.97, 26.55], [-13.65, 3.93, 6.6], [-15.36, 2.94, 8.01], [-15.36, 4.92, 9.41], [-13.65, 3.94, 12.32], [-15.35, 2.96, 13.73], [-15.35, 4.93, 15.14], [-13.65, 3.94, 18.05], [-15.35, 2.96, 19.45], [-15.35, 4.93, 20.86], [-13.65, 3.91, 23.7], [-15.32, 2.92, 25.12], [-15.32, 4.88, 26.54], [-15.36, 6.89, 6.6], [-17.07, 5.9, 8.01], [-17.06, 7.88, 9.41], [-15.35, 6.9, 12.32], [-17.06, 5.91, 13.73], [-17.06, 7.88, 15.14], [-15.35, 6.9, 18.05], [-17.06, 5.91, 19.45], [-17.06, 7.88, 20.86], [-15.36, 6.89, 23.74], [-17.03, 5.93, 25.17], [-17.03, 7.87, 26.6], [-8.53, 0.98, 6.6], [-11.95, 8.85, 8.01], [-10.24, 1.97, 9.41], [-8.53, 0.98, 12.32], [-10.24, 0.0, 13.73], [-10.24, 1.97, 15.14], [-8.53, 0.98, 18.05], [-10.24, 0.0, 19.45], [-10.24, 1.97, 20.86], [-8.51, 0.98, 23.76], [-10.24, 0.01, 25.15], [-10.25, 1.97, 26.55], [-10.24, 3.93, 6.6], [-11.95, 2.94, 8.01], [-11.94, 4.92, 9.41], [-10.24, 3.94, 12.32], [-11.94, 2.96, 13.73], [-11.94, 4.93, 15.14], [-10.24, 3.94, 18.05], [-11.94, 2.96, 19.45], [-11.94, 4.93, 20.86], [-10.23, 3.95, 23.72], [-11.95, 2.93, 25.13], [-11.95, 4.91, 26.53], [-11.94, 6.89, 6.6], [-13.65, 5.9, 8.01], [-13.65, 7.88, 9.41], [-11.94, 6.9, 12.32], [-13.65, 5.91, 13.73], [-13.65, 7.88, 15.14], [-11.94, 6.9, 18.05], [-13.65, 5.91, 19.45], [-13.65, 7.88, 20.86], [-11.92, 6.9, 23.72], [-13.62, 5.88, 25.08], [-13.62, 7.83, 26.53], [-5.12, 0.98, 6.6], [-8.54, 8.85, 8.01], [-6.83, 1.97, 9.41], [-5.12, 0.98, 12.32], [-6.82, 0.0, 13.73], [-6.82, 1.97, 15.14], [-5.12, 0.98, 18.05], [-6.82, 0.0, 19.45], [-6.82, 1.97, 20.86], [-5.11, 0.95, 23.81], [-8.59, 8.84, 25.22], [-6.89, 1.99, 26.6], [-6.83, 3.93, 6.6], [-8.54, 2.94, 8.01], [-8.53, 4.92, 9.41], [-6.82, 3.94, 12.32], [-8.53, 2.96, 13.73], [-8.53, 4.93, 15.14], [-6.82, 3.94, 18.05], [-8.53, 2.96, 19.45], [-8.53, 4.93, 20.86], [-6.8, 3.96, 23.82], [-8.58, 2.97, 25.11], [-8.56, 4.91, 26.59], [-8.53, 6.89, 6.6], [-10.24, 5.9, 8.01], [-10.24, 7.88, 9.41], [-8.53, 6.9, 12.32], [-10.24, 5.91, 13.73], [-10.24, 7.88, 15.14], [-8.53, 6.9, 18.05], [-10.24, 5.91, 19.45], [-10.24, 7.88, 20.86], [-8.54, 6.93, 23.76], [-10.3, 5.91, 25.16], [-10.27, 7.87, 26.61], [-1.71, 0.98, 6.6], [-5.12, 8.85, 8.01], [-3.41, 1.97, 9.41], [-1.71, 0.98, 12.32], [-3.41, 0.0, 13.73], [-3.41, 1.97, 15.14], [-1.71, 0.98, 18.05], [-3.41, 0.0, 19.45], [-3.41, 1.97, 20.86], [-1.72, 1.0, 23.84], [-5.09, 8.82, 25.25], [-3.43, 1.99, 26.65], [-3.41, 3.93, 6.6], [-5.12, 2.94, 8.01], [-5.12, 4.92, 9.41], [-3.41, 3.94, 12.32], [-5.12, 2.96, 13.73], [-5.12, 4.93, 15.14], [-3.41, 3.94, 18.05], [-5.12, 2.96, 19.45], [-5.12, 4.93, 20.86], [-3.44, 3.98, 23.9], [-5.14, 2.82, 25.17], [-5.12, 4.96, 26.55], [-5.12, 6.89, 6.6], [-6.83, 5.9, 8.01], [-6.83, 7.88, 9.41], [-5.12, 6.9, 12.32], [-6.82, 5.91, 13.73], [-6.82, 7.88, 15.14], [-5.12, 6.9, 18.05], [-6.82, 5.91, 19.45], [-6.82, 7.88, 20.86], [-5.1, 6.9, 23.87], [-6.93, 5.96, 25.16], [-6.86, 7.85, 26.67], [-15.36, 0.98, 6.6], [-1.71, 8.85, 8.01], [-17.06, 1.97, 9.41], [-15.35, 0.98, 12.32], [0.0, 0.0, 13.73], [-17.06, 1.97, 15.14], [-15.35, 0.98, 18.05], [0.0, 0.0, 19.45], [-17.06, 1.97, 20.86], [-15.37, 0.96, 23.76], [-17.04, 0.04, 25.22], [-17.03, 1.99, 26.62], [-17.06, 3.93, 6.6], [-1.71, 2.94, 8.01], [-1.71, 4.92, 9.41], [-17.06, 3.94, 12.32], [-1.71, 2.96, 13.73], [-1.71, 4.93, 15.14], [-17.06, 3.94, 18.05], [-1.71, 2.96, 19.45], [-1.71, 4.93, 20.86], [-17.08, 3.94, 23.77], [-1.67, 3.01, 25.2], [-1.65, 4.94, 26.64], [-1.71, 6.89, 6.6], [-3.42, 5.9, 8.01], [-3.41, 7.88, 9.41], [-1.71, 6.9, 12.32], [-3.41, 5.91, 13.73], [-3.41, 7.88, 15.14], [-1.71, 6.9, 18.05], [-3.41, 5.91, 19.45], [-3.41, 7.88, 20.86], [-1.69, 6.93, 23.78], [-3.26, 6.0, 25.24], [-3.39, 7.9, 26.68], [-6.71, 1.0, 47.16], [-14.3, 6.7, 46.41], [-12.38, 5.91, 46.17], [-6.79, 0.05, 45.86], [-8.18, 7.33, 45.96], [-14.86, 5.14, 45.06], [-9.71, 2.23, 45.5], [-11.19, 3.7, 45.2], [-13.54, 1.12, 45.06], [-11.63, 5.23, 44.9], [-8.15, 0.32, 44.97], [-10.32, 6.14, 44.48], [-8.02, 5.91, 44.46], [-14.21, 7.64, 44.32], [-10.84, 0.78, 44.51], [-12.43, 0.42, 44.14], [-8.79, 3.07, 43.81], [-12.54, 5.22, 43.53], [-14.56, 5.8, 42.93], [-10.74, 8.13, 43.26], [-8.56, 7.42, 42.73], [-12.58, 0.92, 42.59], [-8.32, 2.68, 42.29], [-16.19, 7.63, 42.08], [-8.35, 1.06, 42.07], [-11.79, 3.36, 42.02], [-13.93, 3.74, 41.75], [-13.44, 6.99, 41.49], [-7.61, 7.38, 41.36], [-9.34, 3.39, 41.22], [-7.32, 5.84, 40.95], [-13.3, 0.02, 40.77], [-11.08, 7.67, 40.72], [-11.58, 5.08, 40.68], [-12.25, 6.56, 40.48], [-12.04, 2.2, 40.18], [-8.25, 8.17, 40.09], [-8.39, 0.39, 39.58], [-9.24, 4.82, 39.58], [-7.4, 3.74, 39.07], [-12.89, 6.63, 38.98], [-11.39, 2.13, 38.68], [-10.73, 0.65, 38.48], [-10.22, 3.24, 38.44], [-14.15, 4.45, 38.39], [-6.47, 1.41, 38.2], [-10.2, 7.82, 37.94], [-6.76, 2.97, 37.78], [-12.59, 2.48, 37.62], [-14.79, 8.2, 37.35], [-12.66, 7.78, 37.15], [-9.23, 5.5, 37.1], [-15.3, 3.14, 37.08], [-9.17, 7.12, 36.88], [-13.46, 5.38, 36.55], [-7.76, 2.97, 36.5], [-9.76, 3.7, 35.97], [-13.6, 1.48, 35.97], [-11.61, 0.75, 35.44], [-9.62, 7.6, 35.39], [-13.01, 4.9, 35.06], [-11.46, 5.36, 34.86], [-13.06, 3.28, 34.84], [-7.12, 1.13, 34.79], [-9.25, 1.55, 34.59], [-8.76, 4.66, 34.28], [-10.59, 0.75, 34.16], [-14.09, 5.52, 34.03], [-11.97, 8.06, 33.81], [-10.31, 6.64, 33.53], [-14.11, 1.06, 33.54], [-6.92, 2.83, 33.41], [-7.56, 4.32, 33.22], [-8.96, 8.78, 33.02], [-11.21, 1.46, 32.8], [-13.23, 2.78, 32.39], [-13.9, 7.18, 32.61], [-12.17, 6.0, 32.03], [-8.19, 4.46, 31.71], [-6.9, 0.08, 31.44], [-7.88, 7.51, 31.01], [-15.07, 5.71, 31.28], [-9.85, 2.05, 31.02], [-11.46, 3.69, 31.1], [-13.38, 1.32, 30.86], [-11.67, 5.25, 30.64], [-8.17, 0.52, 30.59], [-10.25, 5.89, 30.21], [-8.2, 5.7, 29.99], [-13.58, 7.89, 30.47], [-11.08, 1.29, 29.53], [-12.44, 0.46, 29.84], [-12.78, 5.34, 29.47], [-14.57, 6.42, 29.2], [-15.21, 8.75, 28.79], [-16.09, 5.43, 47.16], [-4.92, 2.26, 46.41], [-3.0, 1.48, 46.17], [-16.17, 4.48, 45.86], [-15.86, 2.9, 45.96], [-5.48, 0.71, 45.06], [-2.03, 6.66, 45.5], [-3.51, 8.13, 45.2], [-5.86, 5.55, 45.06], [-2.24, 0.8, 44.9], [-17.53, 4.75, 44.97], [-0.94, 1.7, 44.48], [-15.69, 1.48, 44.46], [-4.82, 3.21, 44.32], [-3.17, 5.21, 44.51], [-4.75, 4.86, 44.14], [-18.17, 7.5, 43.81], [-3.16, 0.79, 43.53], [-5.18, 1.37, 42.93], [-1.35, 3.69, 43.26], [-16.24, 2.99, 42.73], [-4.9, 5.35, 42.59], [-17.71, 7.11, 42.29], [-6.8, 3.2, 42.08], [-17.74, 5.5, 42.07], [-4.11, 7.79, 42.02], [-6.25, 8.17, 41.75], [-4.05, 2.56, 41.49], [-15.29, 2.95, 41.36], [-1.66, 7.82, 41.22], [-15.0, 1.41, 40.95], [-5.62, 4.45, 40.77], [-1.69, 3.24, 40.72], [-2.2, 0.65, 40.68], [-2.86, 2.13, 40.48], [-4.36, 6.63, 40.18], [-15.93, 3.74, 40.09], [-17.77, 4.82, 39.58], [-16.92, 0.39, 39.58], [-16.78, 8.18, 39.07], [-3.5, 2.19, 38.98], [-3.72, 6.56, 38.68], [-3.05, 5.08, 38.48], [-2.54, 7.67, 38.44], [-4.77, 0.02, 38.39], [-15.85, 5.85, 38.2], [-0.81, 3.39, 37.94], [-16.15, 7.4, 37.78], [-4.91, 6.91, 37.62], [-5.41, 3.76, 37.35], [-3.28, 3.35, 37.15], [-16.91, 1.07, 37.1], [-7.62, 7.57, 37.08], [-16.85, 2.69, 36.88], [-4.08, 0.95, 36.55], [-17.15, 7.41, 36.5], [-2.08, 8.13, 35.97], [-5.92, 5.92, 35.97], [-3.93, 5.18, 35.44], [-17.3, 3.17, 35.39], [-3.62, 0.47, 35.06], [-2.07, 0.92, 34.86], [-5.38, 7.72, 34.84], [-16.5, 5.56, 34.79], [-1.57, 5.98, 34.59], [-16.51, 0.24, 34.23], [-2.91, 5.15, 34.18], [-4.66, 1.18, 34.02], [-2.64, 3.58, 33.81], [-0.91, 2.2, 33.55], [-6.35, 5.39, 33.49], [-16.33, 7.31, 33.51], [-16.96, 8.79, 33.23], [-16.78, 4.44, 32.98], [-3.54, 5.81, 32.8], [-5.43, 7.01, 32.3], [-4.51, 2.66, 32.47], [-2.73, 1.57, 31.92], [-17.48, 8.83, 31.68], [-16.23, 4.54, 31.44], [-15.47, 3.1, 31.17], [-5.63, 1.14, 31.2], [-1.94, 6.4, 31.18], [-3.56, 8.03, 31.29], [-5.63, 5.6, 30.65], [-2.1, 0.67, 30.69], [-17.44, 4.92, 30.45], [-0.73, 1.34, 30.19], [-15.66, 1.28, 29.99], [-4.51, 3.31, 29.87], [-3.12, 5.58, 29.67], [-4.58, 4.92, 29.61], [-3.22, 0.5, 29.53], [-4.99, 1.39, 29.07], [-5.39, 5.15, 28.15]], "largest_force_eV_per_A": 0.048}, "notes_on_the_results": {"warnings": ["Bi₄Si₃O₁₂'s bare levels, and so the dipole, are those of its partly filled plane, and may be far from a real surface's. So may the line-up, where the crystals hardly bond.", "The joined cell has next to no gap in r²SCAN, so the offsets depend on how the states there are filled.", "The joined cell has rearranged, moving an atom of O in Bi₄Si₃O₁₂ by 1.5 Å, and another search could end elsewhere.", "Alone, the slab of Bi₄Si₃O₁₂ has rearranged, moving an atom of O by 1.3 Å. Its bare levels are that slab's, and the work is measured against it.", "The comparison with measurements had no search of the whole zone, and took every spin–orbit shift from r²SCAN, so it doesn't test how the edges of Bi₄Si₃O₁₂ are found here."]}, "run_times": ["structure search with the learned potential PET-MAD and D3 (370 atoms): 1,559 s on 16 vCPUs (AMD EPYC).", "r²SCAN+rVV10 potentials and edges of a bulk crystal in our DFT code, 2 runs (3 to 38 atoms): 9 to 25 s each on 16 vCPUs (AMD EPYC, Intel Xeon).", "HSE06 band edges of a bulk crystal in our DFT code (3 atoms): 12 s on 16 vCPUs (Intel Xeon).", "HSE06 band edges of a bulk crystal in our DFT code (38 atoms): 42 s on 60 vCPUs (AMD EPYC).", "r²SCAN+rVV10 relaxation of a slab in our DFT code (370 atoms): 872 s on 60 vCPUs (Intel Xeon).", "r²SCAN+rVV10 single point of a slab in our DFT code (370 atoms): 925 s on 60 vCPUs (Intel Xeon).", "r²SCAN+rVV10 relaxation of a slab in our DFT code, 2 runs (180 to 190 atoms): 60 to 757 s each on 16 vCPUs (Intel Xeon).", "r²SCAN+rVV10 single point of a slab in our DFT code, 2 runs (180 to 190 atoms): 86 to 191 s each on 16 vCPUs (Intel Xeon).", "HSE06 band edges of TiS₂, at listed points and over the zone, in our DFT code (3 atoms): 8 s on 16 vCPUs (AMD EPYC).", "HSE06 band edges of Bi₄Si₃O₁₂, at listed points and over the zone, in our DFT code (38 atoms): 83 s on 16 vCPUs (Intel Xeon).", "HSE06 band edges of Bi₄Si₃O₁₂ over the zone, without and with spin–orbit coupling, each started from r²SCAN, in our DFT code (38 atoms): 3,776 s on 16 vCPUs (Intel Xeon)."]}